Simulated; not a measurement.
{"formula": "Sr2Bi2O7", "space_group": "Imma", "property": "surface energy and band edges", "of": {"face": "(0 0 1)", "terminations": ["half a plane of O, with Sr2Bi2 at 0.47 Å beneath it as cut", "half a plane of O, with O at 0.69 Å beneath it as cut"]}, "method": {"name": "r²SCAN on a slab", "program": "dft"}, "notes": ["The cut leaves half of one plane on each side, and a face that ends in a whole plane can have very different values.", "The cut breaks 14.2 Sr–O (2.40 to 2.94 Å) and 7.1 Bi–O (2.05 to 2.14 Å) bonds per nm², for the two new faces together.", "The slab's two sides differ, so its energy and stress are their means, and any pair of numbers is in the order of the terminations.", "The slab is bare and stoichiometric. A learned potential (PET-OMat) chose its cut.", "The values leave out spin–orbit coupling."], "caution": "Some of these results are doubtful; see the notes after them.", "values": {"mean_surface_energy_J_per_m2": null, "ionisation_energy_eV": null, "electron_affinity_eV": null}, "structure": {"cell": {"a": 7.814, "b": 10.811, "c": 7.892}, "sites": [["Sr", "4a", 0, 0, 0], ["Sr", "4c", 0.25, 0.25, 0.25], ["Bi", "4b", 0, 0, 0.5], ["Bi", "4d", 0.25, 0.25, 0.75], ["O", "4e", 0, 0.25, 0.8526], ["O", "8h", 0, 0.0949, 0.2747], ["O", "16j", 0.2115, 0.1185, 0.5599]], "relaxed_in": "r²SCAN", "starting_structure": "a guess, made by putting other elements into another crystal's structure, and relaxing or resizing it with learned potentials", "slab": {"atoms": 110, "thickness_A": 19.7, "surface_cell": {"a": 7.81, "b": 10.81, "gamma": 90.0}}}, "ground_state": {"method": "r²SCAN", "program": "dft", "energy_above_hull_meV_per_atom": 0, "magnetic_order": "none"}, "notes_on_the_results": {"notes": ["As cut, the slab seems to have an electric field inside, from a polar cut or from charge that passes between its sides, and it wasn't relaxed. Another termination of this face needn't have one. Such a field tilts a slab's levels, and makes its energy depend on its thickness. So its figures are unreliable, and none is given as a value.", "The remaining notes are on the crystal's structure and ground state.", "At its size, the gap in r²SCAN is typically 20 to 40% too narrow, by our tests, and can be under half the real one."], "on_the_method": {"known_error": "None applies, since it gives no value."}}, "run_times": {"this_property": ["The learned potential PET-OMat, first guess at the structure, which DFT may not use (22 atoms): 14 s on 4 vCPUs (AMD EPYC).", "The learned potential PET-OMat, screening and relaxations of candidate slabs, 5 runs (at most 128 atoms): from 2.1 min (1 face) to 8.6 min (12 faces) on 16 vCPUs, summing to 19 min.", "r²SCAN single point, 27 runs: from 28 s (44 atoms, 56 k-points) to 13 min (132 atoms, 35 k-points, cell with vacuum) on 16 vCPUs (AMD EPYC), summing to 85 min.", "r²SCAN single point, 4 runs (22 atoms): from 28 s (96 k-points) to 52 s (112 k-points) on 4 vCPUs (AMD EPYC), summing to 2.4 min.", "r²SCAN relaxation in a fixed cell, 3 runs (cell with vacuum): from 79 s (66 atoms, 9 k-points, 8 steps) to 5.9 min (110 atoms, 20 k-points, 6 steps) on 16 vCPUs (AMD EPYC), summing to 9.7 min.", "r²SCAN single point with band energies (110 atoms, 35 k-points, bands at 14 k-points, cell with vacuum): 9.9 min on 16 vCPUs (AMD EPYC).", "r²SCAN single point with band energies, 2 runs (22 atoms, bands at 1 k-point): 16 s (48 k-points) and 18 s (4×4×4 k-mesh) on 4 vCPUs (AMD EPYC).", "HSE06 single point with band energies (22 atoms, 48 k-points, bands at 3 k-points): 45 s on 16 vCPUs (AMD EPYC).", "HSE06 single point (66 atoms, 6 k-points, cell with vacuum): 2.6 h on 16 vCPUs (AMD EPYC).", "Together these used 75 vCPU-hours.", "These runs were for 8 cuts of its faces together."]}}